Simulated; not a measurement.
{"formula": "Cu2MoTe4", "space_group": "I-42m", "property": "Seebeck coefficient against doping and temperature", "of": {"carriers": "electrons"}, "method": {"name": "Boltzmann equation at a constant relaxation time, on HSE06's bands with spin–orbit coupling", "program": "The DFT code and BoltzTraP2 26.3.1", "known_error": "In our tests on 16 doped crystals with gaps under 1 eV in r²SCAN, it missed 66 measured coefficients by 20 μV/K in the median, and nine in ten by under 70. Our tests had bands that were fitted to HSE06's levels at fewer k-points."}, "notes": ["Each mass is that of one parabolic band with as many electrons and the same conductivity or Seebeck coefficient. Those are of the electrons alone, and count the undoped crystal's own among them.", "The values without an axis are for grains of all orientations side by side.", "While one sign of carrier conducts, the coefficient depends on how the relaxation time changes with energy, and not on its length. The second set of values has scattering in proportion to the density of states, which in doped crystals missed measurements by more, nearly always falling short, and sometimes had the wrong sign.", "Doping only moves the Fermi level in the static crystal's bands, which is crude at 10²¹ per cm³. Phonon drag and polarons are left out, and whether the crystal can be so doped or so heated isn't calculated.", "The remaining notes are on the crystal's structure and ground state.", "r²SCAN+rVV10 puts Cu's and Ag's filled d levels too high, so such a compound's gap is typically 0.6 to 1.1 eV too narrow, and can close."], "caution": "Some of these results are doubtful; see the notes after them.", "structure": {"cell": {"a": 5.726, "c": 11.769}, "sites": [["Cu", "4c", 0, 0.5, 0], ["Mo", "2a", 0, 0, 0], ["Te", "8i", 0.2514, 0.2514, 0.1331]], "relaxed_in": "r²SCAN+rVV10", "starting_structure": "a guess, made by putting other elements into a structure that a learned potential had relaxed, and scaling its cell"}, "values": {"net_doping_per_cm3": [1e+18, 1e+19, 1e+20, 1e+21], "seebeck_coefficient_microvolt_per_K": {"300 K": [-543, -350, -186, -83], "600 K": [-654, -494, -304, -151], "900 K": [104, -424, -369, -190]}, "seebeck_coefficient_with_scattering_by_density_of_states_microvolt_per_K": {"300 K": [-427, -234, -76, -16], "600 K": [-470, -365, -181, -56], "900 K": [345, -111, -251, -99]}, "seebeck_coefficient_by_axis_microvolt_per_K": {"a": {"300 K": [-575, -381, -209, -73], "600 K": [-655, -498, -305, -135], "900 K": [156, -395, -359, -176]}, "c": {"300 K": [-489, -295, -129, -132], "600 K": [-652, -482, -302, -198], "900 K": [-109, -506, -396, -226]}}, "conductivity_over_relaxation_time_1e18_per_ohm_m_s": {"300 K": [0.028, 0.27, 2.4, 17], "600 K": [0.021, 0.2, 1.9, 16], "900 K": [0.12, 0.19, 1.6, 14]}, "conductivity_over_relaxation_time_by_axis_1e18_per_ohm_m_s": {"a": {"300 K": [0.026, 0.26, 2.6, 22], "600 K": [0.023, 0.22, 2.2, 18], "900 K": [0.15, 0.21, 1.7, 15]}, "c": {"300 K": [0.031, 0.3, 2.1, 9.0], "600 K": [0.016, 0.16, 1.4, 12], "900 K": [0.072, 0.15, 1.3, 12]}}, "undoped_seebeck_coefficient_microvolt_per_K": {"600 K": 271, "900 K": 203}, "undoped_seebeck_coefficient_with_scattering_by_density_of_states_microvolt_per_K": {"600 K": 508, "900 K": 373}, "undoped_seebeck_coefficient_by_axis_microvolt_per_K": {"a": {"600 K": 311, "900 K": 248}, "c": {"600 K": 123, "900 K": 3}}, "undoped_conductivity_over_relaxation_time_1e18_per_ohm_m_s": {"600 K": 0.0066, "900 K": 0.13}, "undoped_conductivity_over_relaxation_time_by_axis_1e18_per_ohm_m_s": {"a": {"600 K": 0.0078, "900 K": 0.16}, "c": {"600 K": 0.0042, "900 K": 0.073}}, "undoped_carriers_of_each_sign_per_cm3": {"600 K": 9.8e+16, "900 K": 2.3e+18}, "fermi_level_above_the_conduction_band_bottom_eV": {"300 K": [-0.09, -0.03, 0.05, 0.17], "600 K": [-0.26, -0.14, -0.02, 0.14], "900 K": [-0.39, -0.29, -0.11, 0.09]}, "conductivity_mass_in_electron_masses": {"300 K": [1.0, 1.0, 1.2, 1.6], "600 K": [1.4, 1.4, 1.5, 1.8], "900 K": [1.8, 1.8, 1.8, 2.0]}, "seebeck_mass_in_electron_masses": {"300 K": [1.5, 1.5, 1.8, 2.9], "600 K": [2.3, 2.3, 2.4, 3.1], "900 K": [2.7, 2.7, 2.8, 2.9]}, "highest_power_factor_over_relaxation_time_1e10_W_per_m_K2_s": {"300 K": 12, "600 K": 36, "900 K": 51}, "doping_at_that_power_factor_per_cm3": {"300 K": 1e+21, "600 K": 1e+21, "900 K": 1e+21}, "seebeck_coefficient_at_that_power_factor_microvolt_per_K": {"300 K": -83, "600 K": -151, "900 K": -190}, "with_a_coefficient_of_at_least_100_microvolt_per_K": {"highest_power_factor_over_relaxation_time_1e10_W_per_m_K2_s": {"300 K": 10}, "doping_at_that_power_factor_per_cm3": {"300 K": 5e+20}, "seebeck_coefficient_at_that_power_factor_microvolt_per_K": {"300 K": -101}}, "gap_of_these_bands_eV": 0.71}, "ground_state": {"method": "r²SCAN+rVV10", "program": "dft", "energy_above_hull_meV_per_atom": 53, "magnetic_order": "none"}, "notes_on_the_results": {"notes": ["HSE06's levels were calculated at every k-point. A rough fit to them, from r²SCAN's bands, served only to choose the first of those k-points.", "The bands have a gap of 0.71 eV, against a gap of 0.42 eV in r²SCAN with spin–orbit coupling. HSE06 was made self-consistent on a thin k-mesh, which can widen a narrow gap by about 0.05 eV.", "Within 0.3 eV of their bottom, the conduction bands have minima at the zone-boundary point k = (0, 0, 1) (one valley), at Γ (one valley, 0.06 eV higher), at a point near k = (0.03, 0, 0.81) (one valley, in one spin–orbit branch, 0.13 eV higher), at the zone-boundary point k = (0, 0, 1) (one valley, in one spin–orbit branch, 0.14 eV higher) and further off at other points. Here k is in the reciprocal axes of the conventional cell. Valleys with a barrier of under 15 meV between them count as one. Where the coupling parts the spins, a valley that is named for a point may lie beside it. Where two bands cross, the interpolation can make the crossing look like a valley.", "The sums count the calculated bands' states within 1.2 eV of the band edges, with BoltzTraP2's limit on the Fermi function's argument (fd._FD_XMAX) set to 60. For the second set, our script finds the mean squared velocity at each energy in bins of 0.005 meV, on up to eight randomly shifted k-meshes.", "BoltzTraP2 interpolated the bands from 152 k-points that symmetry leaves distinct, and misses further points near the edges by about 1 meV. As a check, the sums were repeated with those further points in the interpolation, with other random shifts. That changes the given tables of Seebeck coefficients and conductivities by 4% or less, with a coefficient's size taken as at least 86 μV/K and at most 500.", "The undoped crystal's own electrons and holes change the coefficient by 10 μV/K or more up to 10¹⁸ per cm³ at 600 K and up to 10¹⁹ at 900 K, and the second set's often at heavier doping and lower temperature too. Those values, of which some even have their sign reversed, hang on the gap, and on giving electrons and holes the same relaxation time.", "The undoped values hang on the gap, and the coefficient above all on the assumption that electrons and holes have the same relaxation time. At 600 K they hold only for a perfect crystal, since a real one's defects can outnumber so few carriers. At 300 K so few carriers cross the gap that they aren't given.", "The highest power factor is sought among the dopings of 10¹⁷ to 10²¹ per cm³ that give the coefficient the carriers' own sign, and leave the Fermi level within 0.5 eV of the gap. At 300, 600 and 900 K it is still rising at one of those limits. At 300 K its coefficient is under 100 μV/K in size, so the carriers' own conduction of heat would leave a poor thermoelectric."]}, "run_times": {"this_property": ["r²SCAN single point, 2 runs (7 atoms): 9 s (75 k-points) and 15 s (200 k-points) on 4 vCPUs (AMD EPYC).", "r²SCAN single point with band energies, 2 runs (7 atoms, 147 k-points): 12 s (bands at 7 k-points) and 22 s (bands at 71 k-points) on 4 vCPUs (AMD EPYC).", "r²SCAN+SOC single point with band energies, 4 runs (7 atoms, 5×5×5 k-mesh): from 15 s (bands at 34 k-points) to 88 s (bands at 105 k-points) on 16 vCPUs (Intel Xeon), summing to 2.4 min.", "r²SCAN+SOC single point with band energies, 2 runs (7 atoms, 5×5×5 k-mesh): 40 s (bands at 5 k-points) and 40 s (bands at 7 k-points) on 4 vCPUs (Intel Xeon).", "Gaussian-process model of a hybrid's correction to the bands, 3 runs: 1 to 2 s each on 4 vCPUs (AMD EPYC), summing to 5 s.", "HSE06+SOC single point with band energies, 2 runs (7 atoms, 16 k-points, light settings): 2.9 min (bands at 16 k-points) and 4.0 min (bands at 20 k-points) on 16 vCPUs (Intel Xeon).", "HSE06+SOC single point with band energies, 2 runs (7 atoms, 16 k-points, light settings): 3.1 min (bands at 8 k-points) and 26 min (bands at 184 k-points) on 16 vCPUs (Intel Xeon).", "BoltzTraP2, band interpolation and Boltzmann transport, 2 runs (7 atoms, 16 bands): 32 s (152 irreducible k-points) and 34 s (192 irreducible k-points) on 4 vCPUs (AMD EPYC).", "BoltzTraP2, band interpolation and search for valleys (7 atoms, 16 bands, 152 irreducible k-points): 5 s on 4 vCPUs (AMD EPYC).", "Together these used 10 vCPU-hours."]}}